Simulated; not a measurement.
{"formula": "SrHf4(AsO4)6", "space_group": "R-3", "property": "lattice thermal conductivity", "of": {"temperature_K": 300}, "method": {"name": "the phonons' Boltzmann equation with three-phonon, four-phonon and isotope scattering, and wave-like tunnelling between branches, on forces from r²SCAN", "program": "The DFT code, and phono3py 4.13, with our own scripts for the force constants, the four-phonon rates and the isotopes' scattering", "known_error": "In our test of r²SCAN near 300 K on 44 crystals that are bonded in three dimensions, it lay typically 13% above single crystals' measured values and 50% above polycrystals', and one in ten was off by a factor of 2. Our first tests had four-phonon rates from the quartic constants alone. With this record's method, on r²SCAN's or r²SCAN+rVV10's forces from the DFT code, 68 crystals' conductivities near 300 K lay a median of 12% above their measured values, and missed them by a factor of 1.3 on average. Most of those have no molecular ion."}, "notes": ["The crystal is taken as perfectly ordered, and any mixing of its elements on one kind of site, as in a solid solution, would usually lower the conductivity, and greatly if their masses differ widely.", "The conductivity is a mean over directions, for the perfect lattice as it is at 0 K, whether or not that survives to this temperature.", "The force constants were fitted to the forces in 48 randomly displaced supercells, with Born charges found by perturbation theory with r²SCAN.", "The strongest bonds set the cubic forces' share, which says little of a loosely held atom.", "The carriers' medians are weighted by the heat that each mode carries, and that of the free path needn't be the product of the other two. These medians follow whichever modes still carry the heat, so more scattering can raise them.", "Branches are counted from the lowest at each wavevector.", "The phonons' mesh has 225 wavevectors, and a listed mode's share of the heat is that of all its equivalent wavevectors together. The modes nearest Γ also stand for the longer waves that the mesh misses, so their shares, and those of the lowest frequencies, depend on the mesh. The four-phonon rates are sampled at random, so the lifetime and share of a mode that is scattered mostly that way can be far off.", "Tunnelling between branches is in the conductivity, and is left out of the shares of the heat and of the medians.", "An element's sites are numbered in the order in which the structure lists them.", "Wavevectors q are in the reciprocal axes of the conventional cell.", "The values leave out spin–orbit coupling.", "The remaining notes are on the crystal's structure and ground state.", "The gap in r²SCAN is typically 20 to 30% too narrow, by our tests."], "values": {"conductivity_W_per_m_K": 0.99, "conductivity_by_axis_W_per_m_K": {"a": 0.98, "b": 0.98, "c": 0.99}, "isotopically_pure_conductivity_W_per_m_K": 0.99, "conductivity_in_100_nm_grains_W_per_m_K": 0.91, "frequency_below_which_heat_is_carried_in_100_nm_grains_cm-1": {"50%": 50, "90%": 211}, "percent_of_heat_by_the_lowest_three_branches_in_100_nm_grains": 45, "lattice_thermal_diffusivity_mm2_per_s": 0.51, "isochoric_heat_capacity_MJ_per_m3_K": 1.92, "heat_carriers": {"median_free_path_nm": 4.3, "median_speed_km_per_s": 1.9, "median_lifetime_ps": 2.3, "percent_of_heat_capacity_that_carries_half_the_heat": 1.1}, "frequency_below_which_heat_is_carried_cm-1": {"50%": 46, "90%": 197}, "percent_of_heat_by_frequency_cm-1": {"0 to 50": 57, "50 to 100": 21, "100 to 150": 8, "150 to 200": 5, "200 to 250": 3, "250 to 300": 2, "300 to 350": 1, "over 350": 4}, "percent_of_heat_by_branch": {"1": 18, "2": 16, "3": 16, "4": 6, "5": 6, "6": 2, "7 to 105": 36}, "modes_that_carry_the_most_heat": [{"branch": 2, "at": "q = (1/5, 0, 0)", "equivalent_wavevectors": 6, "frequency_cm-1": 26, "speed_km_per_s": 3.0, "lifetime_ps": 8.9, "percent_of_heat": 5.8}, {"branch": 3, "at": "q = (1/5, 0, 0)", "equivalent_wavevectors": 6, "frequency_cm-1": 34, "speed_km_per_s": 3.6, "lifetime_ps": 5.9, "percent_of_heat": 5.7}, {"branch": 1, "at": "q = (1/5, 0, 0)", "equivalent_wavevectors": 6, "frequency_cm-1": 23, "speed_km_per_s": 2.4, "lifetime_ps": 13, "percent_of_heat": 5.3}, {"branch": 1, "at": "q = (1/5, 0, 1/3)", "equivalent_wavevectors": 6, "frequency_cm-1": 25, "speed_km_per_s": 2.7, "lifetime_ps": 9.1, "percent_of_heat": 4.1}, {"branch": 3, "at": "q = (0, 0, 1/3)", "equivalent_wavevectors": 2, "frequency_cm-1": 23, "speed_km_per_s": 4.8, "lifetime_ps": 13, "percent_of_heat": 3.5}, {"branch": 1, "at": "q = (0, 1/5, 1/3)", "equivalent_wavevectors": 6, "frequency_cm-1": 22, "speed_km_per_s": 2.3, "lifetime_ps": 11, "percent_of_heat": 3.5}, {"branch": 1, "at": "q = (0, 0, 1/3)", "equivalent_wavevectors": 2, "frequency_cm-1": 15, "speed_km_per_s": 3.1, "lifetime_ps": 25, "percent_of_heat": 2.7}, {"branch": 2, "at": "q = (0, 0, 1/3)", "equivalent_wavevectors": 2, "frequency_cm-1": 15, "speed_km_per_s": 3.1, "lifetime_ps": 25, "percent_of_heat": 2.7}], "heat_capacity_weighted_anharmonic_linewidth_percent_of_frequency": 4.0, "cubic_forces_at_classical_thermal_displacements_percent_of_harmonic": 14, "four_phonon_percent_of_heat_carrying_phonons_scattering": 15, "tunnelling_percent_of_conductivity": 41}, "structure": {"cell": {"a": 8.931, "c": 23.975}, "sites": [["Sr", "3a", 0, 0, 0], ["Hf", "6c", 0, 0, 0.1466], ["Hf", "6c", 0, 0, 0.3553], ["As", "18f", 0.0058, 0.2863, 0.748], ["O", "18f", 0.0044, 0.8119, 0.1914], ["O", "18f", 0.0148, 0.182, 0.0866], ["O", "18f", 0.0746, 0.2184, 0.4012], ["O", "18f", 0.0819, 0.2162, 0.6963]], "relaxed_in": "r²SCAN", "starting_structure": "a guess, made by putting other elements into another crystal's structure, and relaxing or resizing it with learned potentials"}, "ground_state": {"method": "r²SCAN", "program": "dft", "energy_above_hull_meV_per_atom": 0, "magnetic_order": "none"}, "notes_on_the_results": {"notes": ["The isotopes' scattering is by Tamura's formula, with each atom's density of modes from our own sum over 9,523 wavevectors, in place of phono3py's widths.", "The four-phonon rates are our own sum of the golden rule. Beside the quartic constants, their amplitude has the cubic ones in second order, which cancel much of the quartic term where stiff bonds swing.", "Resonances, which the three-phonon rates already count, are subtracted from the four-phonon ones, and a rate that then falls below zero is set to zero.", "The mean conductivity may not be converged, since in the relaxation-time approximation it changes by 12% between a coarser mesh of phonons and this one.", "The conductivity along c may not be converged, since the mesh of phonons has no more wavevectors along c than the coarser one that checks it.", "The values along a and b are rough, since in the relaxation-time approximation they change by 21% between a coarser mesh of phonons and this one.", "The conductivity would be 12% higher without four-phonon scattering, and unchanged in the relaxation-time approximation.", "Our own correction for the longest sound waves, which phono3py's mesh samples poorly, gives 8% of the conductivity.", "The grains' walls are taken to scatter every phonon. The conductivity in grains includes 0.41 W/(m K) of tunnelling, which was calculated again with the walls' scattering added to the modes' widths.", "Tunnelling isn't calculated again for the mean values without four-phonon scattering and with one isotope of each element, but is held at 0.41 W/(m K).", "By the fitted force constants, the lowest optical mode at Γ is 45 cm⁻¹, moving the atoms mostly perpendicular to c, with 61% of its kinetic energy on Sr and 27% on O (17% on O4); and the lowest mode of the waves that double the cell, at q = (1/2, 0, 1/2), is 26 cm⁻¹, moving the atoms mostly perpendicular to c, with 42% of its kinetic energy on Sr, 39% on O (17% on O4 and 11% on O1) and 11% on As. Under 40 cm⁻¹ the fit can be off by tens of cm⁻¹, and can hide a weak instability. A mode can be low because its atoms are heavy, so these shares needn't show which atom is held most loosely.", "A separate calculation of its harmonic spectrum, by frozen waves, found no imaginary mode at its own wavevectors."]}, "run_times": {"this_property": ["Drawing of randomly displaced supercells: 3 s on 4 vCPUs (AMD EPYC).", "r²SCAN single point, 52 runs: from 11 s (105 atoms, 2 k-points) to 2.6 min (175 atoms, 4 k-points) on 16 vCPUs, summing to 36 min.", "r²SCAN DFPT permittivity and Born charges with their ground state (35 atoms, 16 k-points, further k-points of its own for the field's response): 59 s on 16 vCPUs (Intel Xeon).", "phono3py and our own script, phonon Boltzmann transport with three-phonon scattering and randomly sampled four-phonon processes, after a fit of force constants to given forces (35 atoms, 225 three-phonon q-points): 17 min on 16 vCPUs (AMD EPYC).", "Together these used 15 vCPU-hours."]}}